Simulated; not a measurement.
{"material": "P-4m2 AlGaAs₂(001) [zincblende (100)] on Fm-3m NdN(100)", "family": "junctions of semiconductors and insulators", "design": {"substrate": "NdN", "film": "AlGaAs2", "fit": 1}, "method": "One abrupt interface between two stoichiometric slabs in vacuum, at 0 K, with the film strained to the substrate. Indices are on the axes of each space group's standard setting. Each crystal was relaxed beforehand in r²SCAN+rVV10 in VASP. The learned potential PET-MAD ranked its faces and endings, and with D3 chose the arrangement, and but for magnetic metals and some other magnets set the film's thinning and inner displacements and each slab's far face, which DFT holds as they are. r²SCAN+rVV10 in our DFT code (PAW, 480 eV, dipole correction) relaxed up to 6 Å on each side of the interface, and the same atoms of each slab alone, for up to three pairs of endings. The values are those of the pair with the highest work of separation less the cost of its two cuts, which is the potential's less what the bare slabs gain in DFT. A further search with PET-MAD and D3 then tried AlGaAs₂(001) with endings that keep alternate atoms of a plane, as on a chessboard. Its best pair of endings was relaxed in the same way, with its next if that was within 0.5 J/m², unless the potential put them over 1.5 J/m² behind the first search's best. They're ranked against single points of the first search's leading pair on that build, whose relaxed bare substrate they use where they share it. In that ranking the cuts' costs are from the bare slabs' DFT energies, with the potential's allowance for one face of a slab having relaxed more than the other. Any lead of under 0.4 J/m² then counts as a tie. Band edges are those of the unstrained bulk crystals in HSE06, plus any spin–orbit shift, lined up by the atoms' potentials in each slab's middle, and followed to the interface along any field there. The spin–orbit shifts of NdN are HSE06's own, on that build. They're how far the whole zone's edges move, against the mean potential, when the coupling is turned on. The spin–orbit shifts of AlGaAs₂ are from r²SCAN in VASP.", "check_against_measurements": {"summary": "The valence offsets were compared with published measurements on 103 pairs, whatever face was measured, and the conduction offsets on 40, many of them derived from measured gaps. They were 0.91 and 0.93 eV off (root mean square). Half of the valence offsets were within 0.38 eV, but 19 missed by over 1 eV, and the worst by 3.9 eV. Sorted afterwards, those with a face that is said to be made neutral by a partly filled plane, or with a warning of a field, did no better than predicting no change, and those with a gap of over 6 eV were about 1.2 eV off. The work and the dipole are unchecked. About a fifth of the library was added after this comparison: most of its magnets, ordered alloys and semimetals, every crystal of over 24 atoms, and those with Pr, Nd or a noble gas.", "properties": {"valence offset": {"bar": "missed, with a mean error in a change of 0.92 eV, against a bar of 0.35 and 1.76 for predicting no change", "least_change_taken_as_resolved": "0.95 eV"}, "conduction offset": {"bar": "missed, with a mean error in a change of 0.70 eV, against a bar of 0.35 and 1.42 for predicting no change", "least_change_taken_as_resolved": "0.95 eV"}}}, "known_limit": "Our DFT code often warns that a k-mesh, which is shifted off Γ, lacks the crystal's symmetry. For 107 bulk crystals with that warning, the HSE06 gaps were within 0.1 eV of VASP's. Its effect on the slabs is untested.", "warnings": ["Under this face, AlGaAs₂'s ordered cell has planes with unlike shares of Ga and Al, where a random alloy's are alike. So its bare levels and the values belong to this ordering and ending, and needn't be the alloy's.", "In real NdN, 4f levels can lie inside this gap, which may then be narrower, and neither code has them.", "AlGaAs₂ is a small ordered cell, which stands for a crystal whose mixed atoms are usually disordered. Its gap and band edges may differ from a random one's by a few tenths of an eV.", "Nothing tests how far the two crystals would react in time, or whether this interface could be grown. Other faces, endings or oxygen contents can give very different values."], "caution": "Some of these results are doubtful; see the notes after them.", "substrate": {"formula": "NdN", "space_group": "Fm-3m", "lattice_lengths_A": [5.144, 5.144, 5.144], "face": "(100)", "cells_in_the_ending": 1, "outer_planes_before_relaxing": "NdN, NdN at 2.6 Å", "on_the_relaxed_bare_face": "each element's outermost atom lies at a depth of 0.0 Å for Nd and 0.1 Å for N", "hse06_gap_eV": 0.53, "r2scan_rvv10_gap_without_spin_orbit_coupling_eV": 0.18, "spin_orbit_coupling_included": true, "bare_ionisation_energy_eV": 3.64, "bare_electron_affinity_eV": 3.11}, "film": {"formula": "AlGaAs2", "space_group": "P-4m2", "lattice_lengths_A": [3.996, 3.996, 5.672], "face": "(001)", "cells_in_the_ending": 2, "outer_planes_before_relaxing": "Al, As₂ at 1.4 Å, Ga₂ at 2.8 Å", "on_the_relaxed_bare_face": "each element's outermost atom lies at a depth of 0.0 Å for As, 0.0 Å for Al and 1.5 Å for Ga", "note": "The lattice lengths are the unstrained crystal's, and the bare levels the strained film's.", "hse06_gap_eV": 1.75, "r2scan_rvv10_gap_without_spin_orbit_coupling_eV": 1.46, "spin_orbit_coupling_included": true, "bare_ionisation_energy_eV": 5.34, "bare_electron_affinity_eV": 3.59}, "fit": "4 cells of AlGaAs₂(001) on 5 of NdN(100), with [010] along [01-3], in 66.2 Å² and 154 atoms; the film is strained by +1.8% and +1.8% in the plane and −1.8% along its normal", "values": {"valence_offset_eV": 0.49, "conduction_offset_eV": 1.72, "work_of_separation_J_per_m2": 1.49, "shortest_distance_across_A": 1.87, "interface_dipole_eV": 2.19, "alignment": "staggered (type II), with the lower conduction edge in NdN and the higher valence edge in AlGaAs₂"}, "standard_errors": {"work_of_separation_J_per_m2": 0.16, "valence_offset_eV": 0.2, "conduction_offset_eV": 0.2, "interface_dipole_eV": 0.2, "shortest_distance_across_A": 0.04}, "definitions": {"valence_offset_eV": "The film's valence edge less the substrate's.", "conduction_offset_eV": "The film's conduction edge less the substrate's.", "work_of_separation_J_per_m2": "The energy to part the interface into two relaxed slabs, with the film still strained.", "shortest_distance_across_A": "The shortest distance between an atom of the substrate and one of the film.", "interface_dipole_eV": "How far joining raises the film's levels against the substrate's, from where a common vacuum level puts them.", "standard_errors": "Rough allowances for tied endings, a field in a slab, charge in r²SCAN's bands or a semimetal's gap on the k-mesh. They aren't statistical, and leave out the method's own error."}, "search": ["the learned potential PET-MAD, with D3's dispersion, relaxed 32 placings in its first search and 30 more in its further one, and has a work of separation of 1.51 J/m² for the reported placing", "NdN ends, before relaxing and in one cell of its face, in NdN, NdN at 2.6 Å", "AlGaAs₂(001) is made neutral by a partly filled outer plane, and ends, before relaxing and in 2 cells of its face, in Al, As₂ at 1.4 Å, Ga₂ at 2.8 Å", "AlGaAs₂'s indices are on its ordered cell's axes, and its (001) is the (100) face of its parent zincblende", "the potential has no spin, and was given La in place of Nd"], "other_endings": ["in the same functional, on the earlier build, with AlGaAs₂ ending in Ga, As₂ at 1.4 Å, Al₂ at 2.8 Å, which ranks 0.06 J/m² behind: valence offset +0.45 eV, conduction offset +1.67 eV, dipole +2.12 eV and work of separation 1.16 J/m², with a bare ionisation energy of 5.28 eV for AlGaAs₂ and Ga–N nearest across (its joined cell's furthest atom, of Ga, moved 0.98 Å; less sure, for charge in r²SCAN's own bands)", "in the potential alone with AlGaAs₂ ending in As, Ga₂ at 1.4 Å, As₂ at 2.8 Å, from a further search, which ranks 0.97 J/m² behind there; it didn't go on to DFT", "in the potential alone with AlGaAs₂ ending in As, Al₂ at 1.4 Å, As₂ at 2.8 Å, from a further search, which ranks 0.98 J/m² behind there; it didn't go on to DFT"], "bonding": "shortest distance across 1.87 Å (Al–N, the film's atom first); contacts within 1.17 times their covalent radii and 0.7 Å of both atoms' shortest: Al–N 3.0 per nm² at 1.87 Å, As–Nd 9.1 per nm² at 3.03–3.55 Å", "structure": {"cell_A": [[3.638, 7.275, 0.0], [-7.275, 3.638, 0.0], [0.0, 0.0, 57.6]], "symbols": "Nd N Nd N Nd N Nd N Nd N Nd N Nd N Nd N Nd N Nd N Nd N Nd N Nd N Nd N Nd N Nd N Nd N Nd N Nd N Nd N Nd N Nd N Nd N Nd N Nd N Nd N Nd N Nd N Nd N Nd N Nd N Nd N Nd N Nd N Nd N Nd N Nd N Nd N Nd N Nd N Nd N Nd N Nd N Nd N Nd N Al As As Ga Ga As As Al Al As As Ga Ga As As Al Al As As Ga Ga As As Al Al As As Ga Ga As As Al Al As As Ga Ga As As Al Al As As Ga Ga As As Al Al As As Ga Ga As As Al Al As As Ga Ga As As Al", "substrate_atoms": 90, "positions_from_the_learned_potential_A": [[-3.64, 3.64, 7.08], [-1.82, 5.45, 7.2], [-1.82, 5.46, 9.67], [-3.64, 3.64, 9.57], [-3.64, 3.64, 12.33], [-1.82, 5.46, 12.33], [-1.82, 5.46, 14.91], [-3.64, 3.64, 14.91], [-3.64, 3.64, 17.48], [-1.82, 5.46, 17.48], [-1.82, 5.46, 20.05], [-3.64, 3.64, 20.05], [-3.64, 3.64, 22.62], [-1.82, 5.46, 22.62], [-1.83, 5.44, 25.29], [-3.57, 3.65, 25.35], [-3.75, 3.61, 27.99], [-1.78, 5.47, 28.2], [-3.64, 7.28, 7.08], [-1.82, 9.09, 7.2], [-1.82, 9.09, 9.67], [-3.64, 7.28, 9.57], [-3.64, 7.28, 12.33], [-1.82, 9.09, 12.33], [-1.82, 9.09, 14.91], [-3.64, 7.28, 14.91], [-3.64, 7.28, 17.48], [-1.82, 9.09, 17.48], [-1.82, 9.09, 20.05], [-3.64, 7.28, 20.05], [-3.64, 7.28, 22.62], [-1.82, 9.09, 22.62], [-1.8, 9.07, 25.24], [-3.61, 7.25, 25.36], [-3.71, 7.35, 27.89], [-1.84, 9.16, 27.61], [-7.27, 3.64, 7.08], [-5.46, 5.45, 7.2], [-5.46, 5.46, 9.67], [-0.0, 0.0, 9.57], [0.0, 0.0, 12.33], [-5.46, 5.46, 12.33], [-5.46, 5.46, 14.91], [-7.28, 3.64, 14.91], [-7.28, 3.64, 17.48], [-5.46, 5.46, 17.48], [-5.46, 5.46, 20.05], [0.0, 0.0, 20.05], [-7.28, 3.64, 22.62], [-5.46, 5.46, 22.62], [-5.45, 5.45, 25.27], [-0.03, 0.03, 25.35], [-3.56, 10.82, 27.88], [-5.45, 5.46, 27.68], [0.0, 3.64, 7.08], [1.82, 5.45, 7.2], [1.82, 5.46, 9.67], [-0.0, 3.64, 9.57], [0.0, 3.64, 12.33], [1.82, 5.46, 12.33], [1.82, 5.46, 14.91], [0.0, 3.64, 14.91], [0.0, 3.64, 17.48], [1.82, 5.46, 17.48], [1.82, 5.46, 20.05], [0.0, 3.64, 20.05], [0.0, 3.64, 22.62], [1.82, 5.46, 22.62], [1.81, 5.47, 25.24], [-0.06, 3.63, 25.35], [0.11, 3.65, 27.98], [1.84, 5.39, 27.6], [0.0, 7.28, 7.08], [-1.82, 1.81, 7.2], [-1.82, 1.82, 9.67], [-0.0, 7.28, 9.57], [0.0, 7.28, 12.33], [-1.82, 1.82, 12.33], [-1.82, 1.82, 14.91], [0.0, 7.28, 14.91], [0.0, 7.28, 17.48], [-1.82, 1.82, 17.48], [-1.82, 1.82, 20.05], [0.0, 7.28, 20.05], [0.0, 7.28, 22.62], [-1.82, 1.82, 22.62], [-1.81, 1.83, 25.29], [0.0, 7.27, 25.39], [0.01, 7.27, 27.97], [-1.85, 1.81, 28.2], [0.91, 4.57, 50.45], [-2.47, 1.72, 50.52], [-1.15, 5.6, 50.52], [-5.45, 5.48, 49.05], [-1.81, 3.66, 49.05], [0.01, 2.75, 47.61], [-3.64, 4.56, 47.6], [0.91, 4.57, 46.23], [-2.73, 6.39, 46.23], [-2.73, 1.84, 44.84], [-0.91, 5.48, 44.84], [-5.45, 5.48, 43.45], [-1.81, 3.66, 43.45], [0.0, 2.75, 42.05], [-3.63, 4.57, 42.05], [0.91, 4.57, 40.66], [-2.73, 6.39, 40.66], [-2.73, 1.84, 39.27], [-0.91, 5.48, 39.27], [-5.45, 5.48, 37.87], [-1.81, 3.66, 37.87], [0.0, 2.75, 36.47], [-3.63, 4.57, 36.47], [0.95, 4.56, 35.1], [-2.75, 6.42, 35.1], [-2.75, 1.81, 33.8], [-0.89, 5.51, 33.81], [-5.46, 5.49, 32.31], [-1.83, 3.66, 32.5], [0.05, 3.05, 31.0], [-3.7, 4.28, 30.99], [-2.05, 5.73, 30.01], [-4.54, 2.75, 50.45], [-4.29, 7.18, 50.52], [-6.61, 3.78, 50.52], [0.01, 7.3, 49.05], [-3.63, 9.12, 49.05], [-1.81, 8.21, 47.61], [1.82, 6.38, 47.6], [-4.54, 2.75, 46.23], [-0.91, 0.93, 46.23], [-4.55, 7.3, 44.84], [-6.36, 3.66, 44.84], [0.0, 7.3, 43.45], [-3.63, 9.11, 43.45], [-1.81, 8.21, 42.05], [1.82, 6.39, 42.05], [-4.54, 2.75, 40.66], [-0.91, 0.93, 40.66], [-4.55, 7.3, 39.27], [-6.36, 3.66, 39.27], [0.0, 7.3, 37.87], [-3.63, 9.11, 37.87], [-1.81, 8.21, 36.47], [1.82, 6.39, 36.47], [-4.58, 2.76, 35.1], [-0.88, 0.9, 35.09], [-4.52, 7.34, 33.63], [-6.38, 3.62, 33.63], [0.01, 7.29, 32.35], [-3.62, 9.11, 32.08], [-1.68, 8.09, 30.72], [1.71, 6.48, 30.73], [-1.57, 1.56, 30.01]], "relaxed_positions_A": [[-3.64, 3.64, 7.08], [-1.82, 5.45, 7.2], [-1.82, 5.46, 9.67], [-3.64, 3.64, 9.57], [-3.64, 3.64, 12.33], [-1.82, 5.46, 12.33], [-1.82, 5.46, 14.91], [-3.64, 3.64, 14.91], [-3.64, 3.64, 17.48], [-1.82, 5.46, 17.48], [-1.82, 5.46, 20.05], [-3.64, 3.64, 20.05], [-3.64, 3.64, 22.62], [-1.82, 5.46, 22.62], [-1.83, 5.43, 25.23], [-3.58, 3.65, 25.22], [-3.78, 3.64, 27.82], [-1.74, 5.47, 27.95], [-3.64, 7.28, 7.08], [-1.82, 9.09, 7.2], [-1.82, 9.09, 9.67], [-3.64, 7.28, 9.57], [-3.64, 7.28, 12.33], [-1.82, 9.09, 12.33], [-1.82, 9.09, 14.91], [-3.64, 7.28, 14.91], [-3.64, 7.28, 17.48], [-1.82, 9.09, 17.48], [-1.82, 9.09, 20.05], [-3.64, 7.28, 20.05], [-3.64, 7.28, 22.62], [-1.82, 9.09, 22.62], [-1.79, 9.05, 25.17], [-3.59, 7.24, 25.24], [-3.71, 7.36, 27.71], [-1.87, 9.22, 27.48], [-7.27, 3.64, 7.08], [-5.46, 5.45, 7.2], [-5.46, 5.46, 9.67], [-0.0, 0.0, 9.57], [0.0, 0.0, 12.33], [-5.46, 5.46, 12.33], [-5.46, 5.46, 14.91], [-7.28, 3.64, 14.91], [-7.28, 3.64, 17.48], [-5.46, 5.46, 17.48], [-5.46, 5.46, 20.05], [0.0, 0.0, 20.05], [-7.28, 3.64, 22.62], [-5.46, 5.46, 22.62], [-5.46, 5.46, 25.19], [-0.05, 0.03, 25.24], [-3.57, 10.83, 27.71], [-5.46, 5.46, 27.54], [0.0, 3.64, 7.08], [1.82, 5.45, 7.2], [1.82, 5.46, 9.67], [-0.0, 3.64, 9.57], [0.0, 3.64, 12.33], [1.82, 5.46, 12.33], [1.82, 5.46, 14.91], [0.0, 3.64, 14.91], [0.0, 3.64, 17.48], [1.82, 5.46, 17.48], [1.82, 5.46, 20.05], [0.0, 3.64, 20.05], [0.0, 3.64, 22.62], [1.82, 5.46, 22.62], [1.8, 5.5, 25.17], [-0.06, 3.62, 25.22], [0.14, 3.64, 27.81], [1.88, 5.34, 27.48], [0.0, 7.28, 7.08], [-1.82, 1.81, 7.2], [-1.82, 1.82, 9.67], [-0.0, 7.28, 9.57], [0.0, 7.28, 12.33], [-1.82, 1.82, 12.33], [-1.82, 1.82, 14.91], [0.0, 7.28, 14.91], [0.0, 7.28, 17.48], [-1.82, 1.82, 17.48], [-1.82, 1.82, 20.05], [0.0, 7.28, 20.05], [0.0, 7.28, 22.62], [-1.82, 1.82, 22.62], [-1.8, 1.85, 25.23], [0.0, 7.28, 25.28], [0.0, 7.28, 27.81], [-1.89, 1.82, 27.95], [0.91, 4.56, 50.3], [-2.48, 1.71, 50.36], [-1.16, 5.6, 50.36], [-5.45, 5.47, 48.89], [-1.82, 3.65, 48.89], [0.01, 2.75, 47.45], [-3.64, 4.55, 47.45], [0.91, 4.56, 46.07], [-2.73, 6.38, 46.07], [-2.73, 1.84, 44.68], [-0.91, 5.47, 44.68], [-5.45, 5.47, 43.29], [-1.82, 3.65, 43.29], [0.0, 2.74, 41.89], [-3.64, 4.56, 41.89], [0.91, 4.56, 40.5], [-2.73, 6.38, 40.5], [-2.73, 1.84, 39.11], [-0.91, 5.47, 39.11], [-5.45, 5.47, 37.72], [-1.82, 3.65, 37.72], [0.0, 2.74, 36.32], [-3.64, 4.56, 36.32], [0.95, 4.55, 34.92], [-2.75, 6.41, 34.92], [-2.75, 1.8, 33.63], [-0.89, 5.5, 33.63], [-5.46, 5.48, 32.08], [-1.83, 3.65, 32.33], [0.02, 3.05, 30.78], [-3.67, 4.26, 30.78], [-1.98, 5.68, 29.79], [-4.55, 2.74, 50.3], [-4.3, 7.17, 50.36], [-6.61, 3.78, 50.36], [0.0, 7.29, 48.89], [-3.64, 9.11, 48.89], [-1.81, 8.21, 47.45], [1.82, 6.37, 47.45], [-4.55, 2.74, 46.07], [-0.91, 0.93, 46.07], [-4.55, 7.29, 44.68], [-6.37, 3.65, 44.68], [0.0, 7.29, 43.29], [-3.64, 9.11, 43.29], [-1.82, 8.2, 41.89], [1.82, 6.38, 41.89], [-4.55, 2.74, 40.5], [-0.91, 0.93, 40.5], [-4.55, 7.29, 39.11], [-6.37, 3.65, 39.11], [0.0, 7.29, 37.72], [-3.64, 9.11, 37.72], [-1.82, 8.2, 36.32], [1.82, 6.38, 36.32], [-4.59, 2.76, 34.92], [-0.88, 0.89, 34.92], [-4.52, 7.33, 33.43], [-6.39, 3.61, 33.43], [0.0, 7.29, 32.18], [-3.63, 9.11, 31.87], [-1.67, 8.05, 30.52], [1.68, 6.52, 30.53], [-1.65, 1.61, 29.79]], "largest_force_eV_per_A": 0.07}, "notes_on_the_results": {"warnings": ["AlGaAs₂'s bare levels, and so the dipole, are those of its partly filled plane, and may be far from a real surface's. So may the line-up, where the crystals hardly bond.", "In r²SCAN's narrower gaps the two crystals' bands overlap, so charge that passes between them may make the offsets too small.", "Alone, the slab of AlGaAs₂ has rearranged, moving an atom of Al by 1.3 Å. Its bare levels are that slab's, and the work is measured against it.", "The 4f electrons of Nd are held in the core, as for a trivalent atom. The earlier build, which ran the first search's pairs and any first HSE06 run, had pslibrary's PAW files with an added f projector that was set by agreement with VASP.", "Another arrangement ties with the reported one, so its values could have come first.", "The comparison with measurements was made on an earlier build than this pair's runs, and wasn't repeated on theirs.", "The comparison with measurements had no search of the whole zone, and took every spin–orbit shift from r²SCAN, so it doesn't test how the edges of NdN are found here."]}, "run_times": ["structure search with the learned potential PET-MAD and D3 (154 atoms): 173 s on 16 vCPUs (AMD EPYC).", "r²SCAN+rVV10 potentials and edges of a bulk crystal in our DFT code, 2 runs (2 to 4 atoms): 6 to 7 s each on 16 vCPUs (Intel Xeon).", "HSE06 band edges of a bulk crystal in our DFT code (2 atoms): 11 s on 16 vCPUs (Intel Xeon).", "HSE06 band edges of a bulk crystal in our DFT code (4 atoms): 9 s on 16 vCPUs (AMD EPYC).", "r²SCAN+rVV10 relaxation of a slab in our DFT code, 3 runs (64 to 154 atoms): 95 to 903 s each on 16 vCPUs (Intel Xeon).", "r²SCAN+rVV10 single point of a slab in our DFT code, 3 runs (64 to 154 atoms): 100 to 610 s each on 16 vCPUs (AMD EPYC, Intel Xeon).", "structure search with the learned potential PET-MAD and D3 (154 atoms): 445 s on 16 vCPUs (AMD EPYC).", "r²SCAN+rVV10 single point of a slab in our DFT code, 2 runs (154 atoms): 323 to 476 s each on 32 vCPUs (Intel Xeon).", "r²SCAN+rVV10 single point of a slab in our DFT code (90 atoms): 160 s on 16 vCPUs (Intel Xeon).", "r²SCAN+rVV10 single point of a slab in our DFT code, 2 runs (64 atoms): 142 to 209 s each on 8 vCPUs (Intel Xeon).", "potentials and band edges of a bulk crystal in our DFT code, in r²SCAN+rVV10, 2 runs (2 to 4 atoms): 9 to 11 s each on 16 vCPUs (AMD EPYC, Intel Xeon).", "r²SCAN+rVV10 relaxation of a slab in our DFT code (154 atoms): 851 s on 16 vCPUs (Intel Xeon).", "r²SCAN+rVV10 relaxation of a slab in our DFT code (64 atoms): 53 s on 8 vCPUs (AMD EPYC).", "energies of bare slabs, with their faces cut and relaxed, in the learned potential PET-MAD with D3 (64 atoms): 22 s on 4 vCPUs (AMD EPYC).", "HSE06 band edges of NdN, at listed points and over the zone, in our DFT code (2 atoms): 11 s on 16 vCPUs (AMD EPYC).", "HSE06 band edges of NdN over the zone, without and with spin–orbit coupling, each started from r²SCAN, in our DFT code (2 atoms): 56 s on 16 vCPUs (Intel Xeon).", "HSE06 band edges of AlGaAs₂, at listed points and over the zone, in our DFT code (4 atoms): 11 s on 16 vCPUs (AMD EPYC)."]}